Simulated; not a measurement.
{"formula": "Sr3AtO7", "space_group": "Cm", "property": "orbital make-up of the electronic states", "method": {"name": "r²SCAN, with Löwdin's projections of the states", "program": "our DFT code", "known_error": "In our tests on 61 crystals, our DFT code and VASP agreed within 0.05 eV on a centre and 1 point on a share nine times in ten, but another choice of orbitals often changes a share by 10 to 60% of itself, and typically moves a centre by 0.1 eV, or by 0.3 for an early metal's d and 0.7 for a metal's p."}, "notes": ["Our DFT code projects the states on free atoms' orbitals, made orthogonal by Löwdin's method, and our own script averages over energy, so counts and shares are approximate.", "A shell's centre is the mean energy of the middle 80% of its filled states, over all its element's atoms, and its marks are the means around their 10% and 90% points. Its count includes its share of the bonds, so a formally empty shell has one too.", "What a shell has below the lowest energy that is counted, as in the 2s bands of N, O and F, is left out, so its count can be short.", "Energies are from the valence-band top, and states are counted down to −12 eV. A shell may have gaps between its marks, so its centre is a mean and needn't be a level. Weight in a distant band can pull a mark far out, and the centre too.", "The shares of the highest filled and the lowest empty state are means over any states that are degenerate with them. Those within 0.3 eV can differ, since a flatter band nearby can outweigh that state.", "The rest of the states lies in shells that aren't named, such as most elements' outer s, or in no orbital, as between the atoms. Most metals' empty p shells aren't projected on, so their neighbours' counts and shares take in part of that weight.", "The empty d shell of Sr is projected on for the shares, and not for the counts.", "The d shell of Sr is wide enough to take in part of the neighbours' states, so its weight in the filled states can be too high.", "These states are calculated without spin–orbit coupling, which would split At 6p.", "The remaining notes are on the crystal's structure and ground state.", "Nearly all the compounds of At from which the hull is built are copies of like elements' compounds, so a missing competing phase is likelier than usual.", "Spin–orbit coupling, left out unless a result names it, is strong in At. In our r²SCAN tests it raised four astatides' formation energies by 0.2 eV per At atom, lowered KAtF₄'s by as much, and narrowed the astatides' gaps by up to 0.9 eV.", "Where the moments lie on non-metals, the gap in r²SCAN can be far narrower than a hybrid functional's.", "r²SCAN can choose the wrong magnetic order, or give one to a crystal that really has none."], "caution": "The crystal's structure or ground state is in some doubt; see the notes after the results.", "values": {"filled_shells": {"At 6p": {"electrons_per_atom": 1.5, "centre_eV": -5.06, "lower_mark_eV": -5.3, "upper_mark_eV": -4.8}, "O 2p": {"electrons_per_atom": 5.0, "centre_eV": -1.63, "lower_mark_eV": -4.2, "upper_mark_eV": -0.5}}, "shares_within_0.3_eV_of_the_valence_band_top_percent": {"O 2p": 96, "Sr 4d": 2, "the rest": 1}, "shares_within_0.3_eV_of_the_conduction_band_bottom_percent": {"O 2p": 65, "Sr 4d": 11, "the rest": 24}, "shares_of_the_highest_filled_state_percent": {"O 2p": 97, "Sr 4d": 2, "the rest": 1}, "shares_of_the_lowest_empty_state_percent": {"O 2p": 59, "Sr 4d": 12, "the rest": 28}, "other_spins_edge_below_the_valence_band_top_eV": 0.1, "other_spins_edge_above_the_conduction_band_bottom_eV": 0.11, "top_and_bottom_have_opposite_spins": false}, "structure": {"cell": {"a": 8.293, "b": 8.046, "c": 6.388, "beta": 122.75}, "sites": [["Sr", "2a", 0, 0, 0], ["Sr", "4b", 0.0015, 0.2796, 0.5124], ["At", "2a", 0.4974, 0, 0.0088], ["O", "2a", 0.3427, 0, 0.1664], ["O", "2a", 0.6607, 0, 0.8622], ["O", "2a", 0.9847, 0, 0.6112], ["O", "4b", 0.149, 0.3143, 0.2453], ["O", "4b", 0.3435, 0.179, 0.7646]], "relaxed_in": "r²SCAN", "starting_structure": "a guess, made by putting other elements into another crystal's structure, with its cell estimated from like compounds, by learned potentials and a fit to DFT's volumes"}, "ground_state": {"method": "r²SCAN", "program": "our DFT code", "energy_above_hull_meV_per_atom": 110, "magnetic_order": "ferromagnetic", "kind_of_order_is_decided_in_this_method": false}, "notes_on_the_results": {"notes": ["The remaining notes are on the crystal's structure and ground state.", "The magnetic order is undecided, since the lowest states are too close to rank with confidence.", "The gap depends on the order: in r²SCAN and on the same k-points, another state, with opposed spins and no net moment, has a gap that is 0.08 eV wider."]}, "run_times": {"this_property": ["Our DFT code, r²SCAN single point with density of states, 2 runs (11 atoms, 5×5×5 k-mesh, 11×11×11 k-mesh for the density of states, spin-polarised): 50 s to 6.0 min each on 16 vCPUs.", "Of these, the runs added for the analysis of the shells (methods run: r²SCAN) used 13 vCPU-minutes.", "Of these, the runs added for the analysis of the band edges (methods run: r²SCAN) used 95 vCPU-minutes.", "A calculation may also rest on runs that weren't added for it."]}}